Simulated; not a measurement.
{"formula": "Ag2Cr3SbS8", "space_group": "R-3m", "property": "altermagnetism and spin splitting", "method": {"name": "r²SCAN", "program": "dft", "known_error": "Its classing of a given order agreed with a second analysis for all 137 antiferromagnets in our tests, so it is as sure as the calculated order and structure."}, "notes": ["The values leave out spin–orbit coupling.", "The remaining notes are on the crystal's structure and ground state.", "r²SCAN can choose the wrong magnetic order, or give one to a crystal that really has none."], "caution": "The crystal's structure or ground state is in some doubt; see the notes after the results.", "values": {"is_altermagnet": false, "largest_spin_moment_within_a_sphere_μB": 2.75}, "structure": {"cell": {"a": 7.252, "c": 18.098}, "sites": [["Ag", "6c", 0, 0, 0.3672], ["Cr", "9d", 0.5, 0, 0.5], ["Sb", "3a", 0, 0, 0], ["S", "6c", 0, 0, 0.2333], ["S", "18h", 0.1538, 0.8462, 0.0916]], "relaxed_in": "r²SCAN", "starting_structure": "a guess, made by putting other elements into another crystal's structure, and relaxing or resizing it with learned potentials"}, "ground_state": {"method": "r²SCAN", "program": "dft", "energy_above_hull_meV_per_atom": 0, "magnetic_order": "antiferromagnetic"}, "notes_on_the_results": {"notes": ["In the calculated order, spins are parallel out to 6.28 Å, and opposed in all of the Cr–Cr pairs at 6.39 Å and in none at 7.25 Å. The real crystal's pattern can be another.", "It isn't an altermagnet, since a translation takes one spin's atoms to the other's, which makes the two spins' bands the same at every k-point. None of the orders that were searched is one.", "The remaining notes are on the crystal's structure and ground state.", "The ground state's band edges weren't searched for again with spin–orbit coupling, so its gap with that may be too wide.", "Calculated moments can open a gap as narrow as this crystal's in one that is really a metal, as r²SCAN's do in TaSe₂, though a real gap may also be wider."]}}